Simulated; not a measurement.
{"material": "amorphous Ge₂₄Sb₂₃Te₅₃", "family": "chalcogenide glasses", "design": {"Ge": 24, "As": 0, "Sb": 23, "Si": 0, "Ga": 0, "chalcogens": {"Te": 100}}, "nominal_atomic_percent": {"Ge": 24, "Sb": 23, "Te": 53.0}, "method": "One small cell of this glass, which a learned potential quenched from the melt. r²SCAN-D3 in the DFT code relaxed the atoms without spin, in a cell whose volume the potential had set, and HSE06 was run on the result. A gap lies between a cell's highest filled and lowest empty levels at Γ. The gap without tail states leaves about four orbitals per hundred atoms out of each band. The formation energy is from the elements' crystals, with no correction. The quench is many orders of magnitude faster than any real melt's, and the glass has no hydrogen or pores, so a deposited film may be denser or lighter. This composition may crystallise or unmix when it is really melted. In tests r²SCAN-D3 lowered the potential's resting cells by 20 to 75 meV/atom, so the potential's structures are approximate.", "check_against_measurements": "None of these values has been checked against measurements.", "atoms_in_the_cell": {"Ge": 19, "Sb": 18, "Te": 42}, "shows_crystalline_order": false, "formation_energy_ev_per_atom": 0.028, "r2scan_gap_ev": 0.396, "r2scan_gap_without_tail_states_ev": 0.936, "hse06_gap_ev": 0.599, "hse06_gap_without_tail_states_ev": 1.198, "relaxation": {"converged": true, "steps": 15, "energy_change_ev": -2.54, "largest_force_left_ev_per_angstrom": 0.059}, "structure_from_the_learned_potential": {"cubic_cell_side_angstrom": 13.678, "positions_angstrom": {"Ge": [[8.626, 11.801, 5.173], [7.947, 11.48, 10.111], [7.749, 13.448, 3.528], [4.729, 4.755, 1.058], [9.328, 10.79, 1.377], [9.974, 0.814, 7.669], [5.804, 12.038, 0.436], [4.257, 4.737, 9.961], [11.179, 0.752, 5.507], [1.694, 13.164, 5.255], [8.984, 6.261, 2.083], [12.007, 4.525, 4.659], [7.869, 2.605, 0.657], [0.217, 10.81, 10.203], [11.255, 5.338, 7.85], [10.943, 13.586, 9.746], [12.278, 3.932, 2.241], [10.352, 3.485, 10.94], [7.358, 6.158, 8.861]], "Sb": [[13.141, 2.458, 6.285], [3.041, 8.39, 9.864], [0.759, 12.198, 0.581], [11.006, 0.738, 13.488], [4.291, 10.619, 12.299], [1.842, 7.249, 3.721], [6.319, 3.085, 6.285], [3.522, 0.88, 8.249], [6.186, 8.31, 12.17], [1.149, 4.408, 12.672], [10.474, 7.595, 11.059], [0.49, 9.283, 0.684], [4.149, 1.311, 12.264], [5.311, 0.782, 4.038], [8.131, 13.548, 0.857], [1.395, 1.979, 4.185], [10.47, 8.281, 4.958], [3.591, 10.556, 3.439]], "Te": [[9.69, 7.58, 8.283], [6.162, 5.868, 6.366], [9.319, 3.352, 8.301], [2.431, 2.677, 10.323], [5.336, 12.273, 10.286], [8.763, 0.2, 11.206], [3.783, 8.488, 5.412], [9.487, 5.54, 4.726], [10.682, 8.391, 2.02], [0.452, 13.549, 7.551], [3.223, 8.657, 1.128], [2.696, 2.665, 0.66], [3.524, 5.065, 3.599], [1.558, 12.671, 11.575], [12.298, 5.356, 10.398], [7.797, 13.038, 7.359], [1.802, 10.329, 8.176], [6.235, 3.321, 12.384], [11.215, 11.867, 4.901], [8.51, 9.933, 12.517], [2.549, 6.127, 8.334], [10.142, 4.193, 0.601], [12.582, 1.498, 11.04], [6.467, 7.047, 1.598], [0.323, 8.569, 11.612], [4.251, 12.452, 5.874], [6.069, 8.588, 9.269], [13.007, 1.425, 2.012], [6.609, 10.419, 2.354], [11.713, 11.69, 13.43], [13.442, 6.505, 5.659], [7.816, 9.303, 5.341], [6.561, 3.488, 2.735], [0.077, 5.856, 1.259], [8.371, 5.767, 11.618], [9.304, 1.886, 4.079], [3.825, 13.245, 1.793], [3.45, 6.11, 12.297], [3.354, 2.994, 6.358], [0.749, 11.098, 3.929], [6.065, 2.174, 8.947], [11.403, 11.055, 9.399]]}}, "structure_relaxed_by_dft": {"cubic_cell_side_angstrom": 13.678, "positions_angstrom": {"Ge": [[8.763, 11.871, 5.39], [7.973, 11.614, 9.787], [7.712, 13.16, 3.508], [4.61, 4.956, 1.371], [9.318, 10.612, 1.171], [10.268, 0.851, 7.714], [6.287, 12.045, 0.31], [3.937, 4.995, 9.821], [11.249, 0.83, 5.393], [1.929, 13.111, 5.258], [8.506, 6.157, 1.466], [11.834, 4.514, 4.913], [7.827, 2.548, 0.754], [0.159, 10.676, 9.959], [11.583, 5.191, 8.014], [10.979, 13.562, 9.87], [12.076, 3.924, 2.444], [10.314, 3.301, 10.971], [6.454, 5.5, 9.241]], "Sb": [[13.41, 2.241, 6.223], [3.033, 8.505, 9.937], [1.063, 12.277, 0.155], [11.27, 0.9, 0.053], [4.447, 10.819, 12.421], [1.6, 7.335, 3.534], [6.109, 3.09, 6.182], [3.772, 0.69, 8.371], [6.088, 8.254, 12.422], [1.217, 4.411, 12.627], [10.441, 7.632, 11.094], [0.464, 9.527, 0.539], [4.111, 1.371, 12.415], [5.343, 0.738, 3.931], [8.568, 13.609, 0.936], [1.922, 1.972, 4.215], [10.479, 8.362, 4.729], [3.643, 10.473, 3.374]], "Te": [[9.735, 7.163, 8.326], [5.992, 5.828, 6.649], [9.529, 3.326, 8.273], [2.547, 2.687, 10.272], [5.295, 12.049, 9.975], [8.772, 0.132, 11.237], [3.54, 8.533, 5.352], [9.453, 5.733, 4.912], [10.35, 8.194, 1.795], [0.608, 13.408, 7.496], [3.24, 8.769, 1.057], [2.489, 2.59, 0.643], [3.2, 5.05, 3.752], [1.483, 12.601, 11.033], [12.171, 5.317, 10.727], [7.911, 13.351, 7.394], [1.597, 10.046, 7.873], [6.331, 3.212, 12.347], [11.285, 11.915, 4.801], [8.408, 9.991, 12.382], [2.101, 6.318, 8.473], [10.251, 3.869, 0.479], [12.591, 1.724, 10.745], [6.083, 7.362, 1.816], [0.273, 8.576, 11.572], [4.429, 12.421, 5.978], [6.013, 8.249, 9.395], [12.927, 1.411, 2.271], [6.869, 10.613, 2.441], [11.959, 11.811, 13.633], [13.324, 6.665, 5.478], [7.936, 9.432, 5.609], [6.508, 3.525, 2.783], [13.579, 5.72, 1.148], [8.36, 6.123, 12.276], [9.268, 2.083, 4.306], [4.304, 13.403, 1.481], [3.51, 6.149, 12.227], [3.215, 2.954, 6.582], [0.902, 11.273, 3.654], [6.195, 2.249, 8.91], [11.303, 11.01, 9.379]]}}, "run_times": ["a learned potential's quench at 0.5 K/ps in LAMMPS, 4 melts to a run, 4 runs (400 atoms): 7,332 to 8,342 s each on 4 vCPUs (AMD EPYC).", "a learned potential's quench of 6 small cells in LAMMPS (79 atoms): 287 s on 4 vCPUs (AMD EPYC).", "r²SCAN-D3 relaxation, 6 runs (78 to 79 atoms): 100 to 502 s each on 16 vCPUs (AMD EPYC, Intel Xeon).", "r²SCAN-D3 single point, 6 runs (78 to 79 atoms): 10 to 13 s each on 16 vCPUs (AMD EPYC).", "HSE06 single point, 6 runs (78 to 79 atoms): 34 to 54 s each on 16 vCPUs (AMD EPYC, Intel Xeon)."]}